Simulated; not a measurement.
{"material": "F-43m CdSe(100) on I-42m Cu₂HgSiTe₄(001)", "family": "junctions of semiconductors and insulators", "design": {"substrate": "Cu2HgSiTe4", "film": "CdSe F-43m", "fit": 1}, "method": "One abrupt interface between two stoichiometric slabs in vacuum, at 0 K, with the film strained to the substrate. Indices are on the axes of each space group's standard setting. Each crystal was relaxed beforehand in r²SCAN+rVV10 in VASP. The learned potential PET-MAD ranked its faces and endings, and with D3 chose the arrangement, and but for magnetic metals and some other magnets set the film's thinning and inner displacements and each slab's far face, which DFT holds as they are. r²SCAN+rVV10 in our DFT code (PAW, 480 eV, dipole correction) relaxed up to 6 Å on each side of the interface, and the same atoms of each slab alone, for up to three pairs of endings. The values are those of the pair with the highest work of separation less the cost of its two cuts, which is the potential's less what the bare slabs gain in DFT. Band edges are those of the unstrained bulk crystals in HSE06, plus any spin–orbit shift from r²SCAN in VASP, lined up by the atoms' potentials in each slab's middle, and followed to the interface along any field there.", "check_against_measurements": {"summary": "The valence offsets were compared with published measurements on 103 pairs, whatever face was measured, and the conduction offsets on 40, many of them derived from measured gaps. They were 0.91 and 0.93 eV off (root mean square). Half of the valence offsets were within 0.38 eV, but 19 missed by over 1 eV, and the worst by 3.9 eV. Sorted afterwards, those with a face that is said to be made neutral by a partly filled plane, or with a warning of a field, did no better than predicting no change, and those with a gap of over 6 eV were about 1.2 eV off. The work and the dipole are unchecked. About a fifth of the library was added after this comparison: most of its magnets, ordered alloys and semimetals, every crystal of over 24 atoms, and those with Pr, Nd or a noble gas.", "properties": {"valence offset": {"bar": "missed, with a mean error in a change of 0.92 eV, against a bar of 0.35 and 1.76 for predicting no change", "least_change_taken_as_resolved": "0.95 eV"}, "conduction offset": {"bar": "missed, with a mean error in a change of 0.70 eV, against a bar of 0.35 and 1.42 for predicting no change", "least_change_taken_as_resolved": "0.95 eV"}}}, "warnings": ["Spin–orbit coupling may close or invert Cu₂HgSiTe₄'s gap, which these edges don't allow for, so they may be out by a few tenths of an eV.", "Nothing tests how far the two crystals would react in time, or whether this interface could be grown. Other faces, endings or oxygen contents can give very different values."], "caution": "Some of these results are doubtful; see the notes after them.", "substrate": {"formula": "Cu2HgSiTe4", "space_group": "I-42m", "lattice_lengths_A": [6.121, 6.121, 11.793], "face": "(001)", "cells_in_the_ending": 1, "outer_planes_before_relaxing": "Cu, Te₂ at 1.4 Å, HgSi at 2.9 Å (the cut goes through a plane of Cu₂, and leaves it partly filled, with Cu)", "on_the_relaxed_bare_face": "each element's outermost atom lies at a depth of 0.0 Å for Cu, 0.0 Å for Te, 1.6 Å for Hg and 1.7 Å for Si", "hse06_gap_eV": 0.69, "r2scan_rvv10_gap_without_spin_orbit_coupling_eV": 0.3, "spin_orbit_coupling_included": true, "bare_ionisation_energy_eV": 4.79, "bare_electron_affinity_eV": 4.1}, "film": {"formula": "CdSe", "space_group": "F-43m", "lattice_lengths_A": [6.111, 6.111, 6.111], "face": "(100)", "cells_in_the_ending": 2, "outer_planes_before_relaxing": "Cd, Se₂ at 1.5 Å", "on_the_relaxed_bare_face": "each element's outermost atom lies at a depth of 0.0 Å for Cd and 0.1 Å for Se", "note": "The lattice lengths are the unstrained crystal's, and the bare levels the strained film's.", "hse06_gap_eV": 1.39, "r2scan_rvv10_gap_without_spin_orbit_coupling_eV": 1.01, "spin_orbit_coupling_included": true, "bare_ionisation_energy_eV": 5.83, "bare_electron_affinity_eV": 4.44}, "fit": "2 cells of CdSe(100) on 1 of Cu₂HgSiTe₄(001), with [001] along [100], in 37.5 Å² and 64 atoms; the film is strained by +0.2% and +0.2% in the plane and −0.2% along its normal", "values": {"valence_offset_eV": -0.5, "conduction_offset_eV": 0.2, "work_of_separation_J_per_m2": 0.86, "shortest_distance_across_A": 2.39, "interface_dipole_eV": 0.54, "alignment": "straddling (type I), with the lower conduction edge in Cu₂HgSiTe₄ and the higher valence edge in Cu₂HgSiTe₄"}, "standard_errors": {}, "definitions": {"valence_offset_eV": "The film's valence edge less the substrate's.", "conduction_offset_eV": "The film's conduction edge less the substrate's.", "work_of_separation_J_per_m2": "The energy to part the interface into two relaxed slabs, with the film still strained.", "shortest_distance_across_A": "The shortest distance between an atom of the substrate and one of the film.", "interface_dipole_eV": "How far joining raises the film's levels against the substrate's, from where a common vacuum level puts them."}, "search": ["the learned potential PET-MAD, with D3's dispersion, relaxed 32 placings of 2 pairs of endings, and has a work of separation of 0.88 J/m² for this one", "Cu₂HgSiTe₄ ends, before relaxing and in one cell of its face, in Cu, Te₂ at 1.4 Å, HgSi at 2.9 Å (the cut goes through a plane of Cu₂, and leaves it partly filled, with Cu)", "CdSe(100) is made neutral by a partly filled outer plane, and ends, before relaxing and in 2 cells of its face, in Cd, Se₂ at 1.5 Å"], "other_endings": ["in the same DFT with CdSe ending in Se, Cd₂ at 1.5 Å, which ranks 0.73 J/m² behind: valence offset −1.70 eV, conduction offset −1.00 eV, dipole +0.60 eV and work of separation 0.42 J/m², with a bare ionisation energy of 7.09 eV for CdSe and Se–Cu nearest across (its joined cell's furthest atom, of Cu, moved 0.90 Å; less sure, for charge in r²SCAN's own bands and a rearranged bare slab)"], "bonding": "shortest distance across 2.39 Å (Se–Cu, the film's atom first); contacts within 1.17 times their covalent radii and 0.7 Å of both atoms' shortest: Se–Cu 5.3 per nm² at 2.39–2.40 Å, Cd–Te 5.3 per nm² at 2.86 Å", "structure": {"cell_A": [[6.121, 0.0, 0.0], [0.0, 6.121, 0.0], [0.0, 0.0, 60.48]], "symbols": "Cu Te Te Hg Si Te Te Cu Cu Te Te Hg Si Te Te Cu Cu Te Te Hg Si Te Te Cu Cu Te Te Hg Si Te Te Cu Cd Se Se Cd Cd Se Se Cd Cd Se Se Cd Cd Se Se Cd Cd Se Se Cd Cd Se Se Cd Cd Se Se Cd Cd Se Se Cd", "substrate_atoms": 32, "positions_from_the_learned_potential_A": [[3.06, 0.05, 7.6], [1.2, 4.62, 7.63], [4.97, 1.53, 7.63], [3.05, 3.05, 9.12], [6.12, 6.12, 9.29], [4.69, 4.71, 10.84], [1.43, 1.41, 10.85], [6.12, 3.06, 12.19], [3.06, 6.12, 12.19], [4.46, 1.66, 13.55], [1.66, 4.46, 13.55], [0.0, 0.0, 15.14], [3.06, 3.06, 15.14], [1.66, 1.66, 16.74], [4.46, 4.46, 16.74], [3.06, 0.0, 18.09], [0.0, 3.06, 18.09], [1.4, 4.72, 19.44], [4.72, 1.4, 19.44], [3.06, 3.06, 21.04], [0.0, 0.0, 21.04], [4.72, 4.72, 22.64], [1.4, 1.4, 22.64], [6.12, 3.06, 23.99], [3.06, 6.12, 23.99], [4.45, 1.66, 25.34], [1.68, 4.45, 25.34], [6.12, 6.12, 26.9], [3.06, 3.06, 26.96], [1.54, 1.74, 28.5], [4.58, 4.38, 28.5], [6.12, 3.06, 30.12], [0.01, 3.06, 52.88], [1.74, 1.33, 52.77], [4.4, 4.79, 52.77], [0.0, 0.0, 51.22], [3.06, 3.06, 51.22], [1.52, 4.58, 49.67], [4.6, 1.55, 49.67], [0.01, 3.06, 48.16], [3.07, 0.0, 48.16], [1.54, 1.53, 46.63], [4.6, 4.59, 46.63], [0.01, 0.0, 45.11], [3.07, 3.06, 45.11], [1.54, 4.59, 43.58], [4.6, 1.53, 43.58], [0.01, 3.06, 42.06], [3.07, 0.0, 42.06], [1.54, 1.53, 40.53], [4.6, 4.59, 40.53], [0.01, 0.0, 39.01], [3.07, 3.06, 39.01], [1.54, 4.59, 37.48], [4.6, 1.53, 37.48], [0.01, 3.06, 35.96], [3.07, 0.0, 35.96], [1.56, 1.55, 34.44], [4.57, 4.57, 34.44], [0.0, 6.12, 32.99], [3.06, 3.06, 32.86], [1.39, 4.52, 31.39], [4.73, 1.59, 31.4], [3.06, 6.12, 30.19]], "relaxed_positions_A": [[3.06, 0.05, 7.6], [1.2, 4.62, 7.63], [4.97, 1.53, 7.63], [3.05, 3.05, 9.12], [6.12, 6.12, 9.29], [4.69, 4.71, 10.84], [1.43, 1.41, 10.85], [6.12, 3.06, 12.19], [3.06, 6.12, 12.19], [4.46, 1.66, 13.55], [1.66, 4.46, 13.55], [0.0, 0.0, 15.14], [3.06, 3.06, 15.14], [1.66, 1.66, 16.74], [4.46, 4.46, 16.74], [3.06, 0.0, 18.09], [0.0, 3.06, 18.09], [1.4, 4.72, 19.44], [4.72, 1.4, 19.44], [3.06, 3.06, 21.04], [0.0, 0.0, 21.04], [4.72, 4.72, 22.64], [1.4, 1.4, 22.64], [6.12, 3.06, 23.99], [3.06, 6.12, 23.99], [4.45, 1.66, 25.33], [1.67, 4.46, 25.33], [6.12, 6.12, 26.89], [3.06, 3.06, 26.96], [1.54, 1.73, 28.5], [4.58, 4.39, 28.5], [6.12, 3.06, 30.11], [0.0, 3.06, 52.88], [1.73, 1.33, 52.77], [4.39, 4.78, 52.77], [-0.0, -0.0, 51.22], [3.06, 3.06, 51.22], [1.52, 4.58, 49.67], [4.6, 1.54, 49.67], [0.0, 3.06, 48.16], [3.06, -0.0, 48.16], [1.53, 1.53, 46.63], [4.59, 4.59, 46.63], [0.0, -0.0, 45.11], [3.06, 3.06, 45.11], [1.53, 4.59, 43.58], [4.59, 1.53, 43.58], [0.0, 3.06, 42.06], [3.06, -0.0, 42.06], [1.53, 1.53, 40.53], [4.59, 4.59, 40.53], [0.0, -0.0, 39.01], [3.06, 3.06, 39.01], [1.53, 4.59, 37.48], [4.59, 1.53, 37.48], [0.0, 3.06, 35.96], [3.06, -0.0, 35.96], [1.56, 1.55, 34.44], [4.56, 4.57, 34.44], [0.0, 6.12, 32.99], [3.06, 3.06, 32.86], [1.39, 4.52, 31.4], [4.74, 1.59, 31.4], [3.06, 6.12, 30.2]], "largest_force_eV_per_A": 0.014}, "notes_on_the_results": {"known_limit": "Our DFT code often warns that a k-mesh, which is shifted off Γ, lacks the crystal's symmetry. For 107 bulk crystals with that warning, the HSE06 gaps were within 0.1 eV of VASP's. Its effect on the slabs is untested. ", "warnings": ["Cu₂HgSiTe₄'s bare levels, and so the dipole, are those of its partly filled plane, and may be far from a real surface's. So may the line-up, where the crystals hardly bond.", "CdSe's bare levels, and so the dipole, are those of its partly filled plane, and may be far from a real surface's. So may the line-up, where the crystals hardly bond.", "Alone, the slab of Cu₂HgSiTe₄ has rearranged, moving an atom of Cu by 1.3 Å. Its bare levels are that slab's, and the work is measured against it.", "Alone, the slab of CdSe has rearranged, moving an atom of Cd by 1.4 Å. Its bare levels are that slab's, and the work is measured against it."]}, "run_times": ["structure search with the learned potential PET-MAD and D3 (64 atoms): 120 s on 16 vCPUs (AMD EPYC).", "r²SCAN+rVV10 potentials and edges of a bulk crystal in our DFT code, 2 runs (2 to 8 atoms): 6 to 10 s each on 16 vCPUs (AMD EPYC, Intel Xeon).", "HSE06 band edges of a bulk crystal in our DFT code, 2 runs (2 to 8 atoms): 11 to 24 s each on 16 vCPUs (AMD EPYC, Intel Xeon).", "r²SCAN+rVV10 relaxation of a slab in our DFT code, 5 runs (32 to 64 atoms): 65 to 340 s each on 16 vCPUs (Intel Xeon).", "r²SCAN+rVV10 single point of a slab in our DFT code, 5 runs (32 to 64 atoms): 28 to 163 s each on 16 vCPUs (AMD EPYC, Intel Xeon)."]}